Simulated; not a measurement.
{"material": "Pm-3m ScRh₃(110) on Ia-3 Dy₂O₃(110)", "family": "metals on semiconductors and insulators", "design": {"substrate": "Dy2O3", "film": "ScRh3", "fit": 1}, "method": "One abrupt interface between two stoichiometric slabs in vacuum, at 0 K, with the film strained to the substrate. Indices are on the axes of each space group's standard setting. Each crystal was relaxed beforehand in r²SCAN+rVV10 in VASP. The learned potential PET-MAD ranked its faces and endings, and with D3 chose the arrangement, and but for magnetic metals and some other magnets set the film's thinning and inner displacements and each slab's far face, which DFT holds as they are. r²SCAN+rVV10 in our DFT code (PAW, 480 eV, dipole correction) relaxed up to 6 Å on each side of the interface, and the same atoms of each slab alone, for up to three pairs of endings. The values are those of the pair with the highest work of separation less the cost of its two cuts, which is the potential's less what the bare slabs gain in DFT. Band edges are those of the unstrained bulk crystals in HSE06, plus any spin–orbit shift from r²SCAN in VASP, lined up by the atoms' potentials in each slab's middle, and followed to the interface along any field there.", "check_against_measurements": {"summary": "The barriers were compared with published measurements on 249 pairs, whatever face was measured and with a pair's two barriers related by its measured gap, and were 0.45 eV off for electrons and 0.53 for holes (root mean square), with the largest misses on wide gaps. Their differences between two substrates under one metal beat predicting none, though for electrons only narrowly without the gaps of over 5 eV, but those between two metals on one substrate didn't: they were 0.44 eV off against 0.38, though 70% of those measured at 0.2 eV or more had the right sign. The works were compared with those of 62 pairs, mostly from liquid drops on ceramics or glass and then raised by 28% (the median by which the solid metals' calculated surface energies exceed their liquids' measured surface tensions), and were 0.76 J/m² too high on average, most of all on nitrides, SiC and diamond, and their differences were worse than predicting none (1.04 against 0.54 J/m²). The dipole is unchecked. Where two metals' barriers were calculated to differ by 0.65 eV or more, the measured difference was typically a third of that, so a ranking of metals is the calculation's, and may not hold in real contacts. The 25 electron barriers that were calculated at 0.6 eV or less, with 1.5 eV or more for holes, were 0.5 eV too low on average. About a fifth of the library was added after this comparison: most of its magnets, ordered alloys and semimetals, every crystal of over 24 atoms, and those with Pr, Nd or a noble gas. Eleven electron barriers with those metals, seven of them Cr's, were then 0.77 eV off, or 0.43 without Cr on BN, which was 2.2 eV too low. Three more were stopped unfinished.", "properties": {"electron barrier": {"bar": "missed, with an error in a change of substrate of 0.63 eV, against a bar of 0.40 and 1.31 for predicting no change", "least_change_taken_as_resolved": "0.65 eV"}, "hole barrier": {"bar": "missed, with an error in a change of substrate of 0.80 eV, against a bar of 0.40 and 1.71 for predicting no change", "least_change_taken_as_resolved": "0.8 eV"}}, "failed": {"a barrier's change between two metals on one substrate": "an error of 0.44 eV, against a bar of 0.40 and 0.38 for predicting no change", "work of separation": "an error in a change of 1.04 J/m², against a bar of 0.45 and 0.54 for predicting no change"}}, "known_limit": "Against measurements of liquid metals on crystals with a gap, this method's works of separation did worse than predicting no change. They are those of ideal, clean faces, and can be many times the measured ones, above all on diamond, SiC and nitrides. Where our DFT code holds a lanthanide's 4f shell in the core, it uses pslibrary's PAW files with an added f projector. That projector was set by agreement with VASP, so a repeat in VASP isn't wholly independent.", "warnings": ["The 4f electrons of Dy are held in the core, as for a trivalent atom, by pslibrary's PAW files with an added f projector that was set by agreement with VASP.", "Only those faces of Dy₂O₃ that have small cells were tried, so it may have one of lower energy.", "Nothing tests how far the two crystals would react in time, or whether this interface could be grown. Other faces, endings or oxygen contents can give very different values."], "substrate": {"formula": "Dy2O3", "space_group": "Ia-3", "lattice_lengths_A": [10.57, 10.57, 10.57], "face": "(110)", "cells_in_the_ending": 1, "outer_planes_before_relaxing": "DyO₃, Dy₃O₂ at 0.4 Å, O at 0.6 Å, Dy₃O₃ at 2.1 Å", "on_the_relaxed_bare_face": "each element's outermost atom lies at a depth of 0.0 Å for O and 0.2 Å for Dy", "hse06_gap_eV": 5.49, "r2scan_rvv10_gap_without_spin_orbit_coupling_eV": 4.43, "spin_orbit_coupling_included": true, "bare_ionisation_energy_eV": 6.06, "bare_electron_affinity_eV": 0.57}, "film": {"formula": "ScRh3", "space_group": "Pm-3m", "lattice_lengths_A": [3.891, 3.891, 3.891], "face": "(110)", "cells_in_the_ending": 1, "outer_planes_before_relaxing": "ScRh, Rh₂ at 1.4 Å, ScRh at 2.8 Å", "on_the_relaxed_bare_face": "each element's outermost atom lies at a depth of 0.0 Å for Sc and 0.0 Å for Rh", "note": "The lattice lengths are the unstrained crystal's, and the bare levels the strained film's.", "bare_work_function_eV": 3.86}, "fit": "4 cells of ScRh₃(110) on 1 of Dy₂O₃(110), with [1-1-2] along [1-1-1], in 79.0 Å² and 180 atoms; the film is strained by −4.0% and −4.0% in the plane and +3.7% along its normal", "values": {"electron_barrier_eV": 1.47, "hole_barrier_eV": 4.02, "work_of_separation_J_per_m2": 2.39, "shortest_distance_across_A": 2.06, "interface_dipole_eV": 1.82}, "standard_errors": {"electron_barrier_eV": 0.04, "hole_barrier_eV": 0.04, "interface_dipole_eV": 0.06, "shortest_distance_across_A": 0.01}, "definitions": {"electron_barrier_eV": "The substrate's conduction edge less the Fermi level.", "hole_barrier_eV": "The Fermi level less the substrate's valence edge.", "work_of_separation_J_per_m2": "The energy to part the interface into two relaxed slabs, with the film still strained.", "shortest_distance_across_A": "The shortest distance between an atom of the substrate and one of the film.", "interface_dipole_eV": "How far joining raises the film's levels against the substrate's, from where a common vacuum level puts them.", "standard_errors": "Rough allowances for tied endings, a field in a slab, charge in r²SCAN's bands or a semimetal's gap on the k-mesh. They aren't statistical, and leave out the method's own error."}, "search": ["the learned potential PET-MAD, with D3's dispersion, relaxed 32 placings of 4 pairs of endings, and has a work of separation of 2.52 J/m² for this one", "Dy₂O₃ ends, before relaxing and in one cell of its face, in DyO₃, Dy₃O₂ at 0.4 Å, O at 0.6 Å, Dy₃O₃ at 2.1 Å", "ScRh₃ ends, before relaxing and in one cell of its face, in ScRh, Rh₂ at 1.4 Å, ScRh at 2.8 Å", "the potential has no spin, and was given Y in place of Dy"], "other_endings": ["in the same DFT with Dy₂O₃ ending in Dy₃O₃, DyO₃ at 0.4 Å, DyO₃ at 1.9 Å, Dy₃O₂ at 2.2 Å, which ranks 0.00 J/m² behind: electron barrier 1.55 eV, hole barrier 3.94 eV, dipole +1.95 eV and work of separation 2.39 J/m², with a bare ionisation energy of 5.86 eV for Dy₂O₃ and Sc–O nearest across (its joined cell's furthest atom, of Rh, moved 0.57 Å)", "in the same DFT with Dy₂O₃ ending in Dy₃O₃, DyO₃ at 0.4 Å, DyO₃ at 1.9 Å, Dy₃O₂ at 2.2 Å and ScRh₃ ending in Rh₂, ScRh at 1.4 Å, Rh₂ at 2.8 Å, which ranks 0.21 J/m² behind: electron barrier 2.09 eV, hole barrier 3.40 eV, dipole +2.05 eV and work of separation 2.18 J/m², with a bare ionisation energy of 5.86 eV for Dy₂O₃, a bare work function of 4.50 eV for ScRh₃ and Rh–O nearest across (its joined cell's furthest atom, of Rh, moved 0.19 Å)", "another pair of endings ties with the first, in this ranking or in the potential's alone, so its values could have come first"], "bonding": "shortest distance across 2.06 Å (Sc–O, the film's atom first); contacts within 1.17 times their covalent radii and 0.7 Å of both atoms' shortest: Sc–O 7.6 per nm² at 2.06–2.20 Å, Rh–O 2.5 per nm² at 2.28–2.38 Å, Rh–Dy 12.7 per nm² at 2.76–3.35 Å", "structure": {"cell_A": [[9.154, 0.0, 0.0], [-3.051, 8.63, 0.0], [0.0, 0.0, 44.8]], "symbols": "Dy O O O Dy Dy O O O Dy O Dy O O Dy Dy O O Dy O Dy O O O Dy Dy O O O Dy O Dy O O Dy Dy O O Dy O Dy O O O Dy Dy O O O Dy O Dy O O Dy Dy O O Dy O Dy O O O Dy Dy O O O Dy O Dy O O Dy Dy O O Dy O Dy O O O Dy Dy O O O Dy O Dy O O Dy Dy O O Dy O Rh Rh Sc Rh Rh Rh Sc Rh Rh Rh Sc Rh Rh Rh Sc Rh Rh Rh Sc Rh Rh Rh Sc Rh Rh Rh Sc Rh Rh Rh Sc Rh Rh Rh Sc Rh Rh Rh Sc Rh Rh Rh Sc Rh Rh Rh Sc Rh Rh Rh Sc Rh Rh Rh Sc Rh Rh Rh Sc Rh Rh Rh Sc Rh Rh Rh Sc Rh Rh Rh Sc Rh Rh Rh Sc Rh Rh Rh Sc Rh", "substrate_atoms": 100, "positions_from_the_learned_potential_A": [[1.73, 5.12, 6.55], [5.41, 7.99, 6.52], [5.15, 0.82, 6.51], [3.92, 5.13, 6.59], [4.37, 2.92, 6.75], [-1.75, 7.25, 6.77], [6.48, 3.27, 6.9], [2.04, 3.06, 6.84], [-0.43, 5.51, 6.71], [7.3, 1.18, 6.93], [-0.76, 8.54, 8.14], [4.39, 6.59, 8.13], [2.03, 6.39, 8.26], [-0.49, 2.27, 8.42], [-1.5, 4.28, 8.39], [1.5, 8.61, 8.45], [6.59, 6.32, 8.54], [4.01, 2.17, 8.78], [1.68, 2.01, 8.74], [6.78, 0.09, 8.79], [-1.33, 7.39, 10.15], [6.59, 3.24, 10.2], [4.06, 5.6, 10.18], [-0.47, 5.25, 10.28], [1.72, 5.67, 10.38], [7.81, 1.36, 10.36], [2.05, 3.47, 10.45], [0.83, 7.83, 10.52], [0.85, 0.79, 10.54], [4.39, 3.39, 10.6], [3.9, 8.62, 11.91], [7.43, 4.45, 11.99], [-2.32, 6.71, 12.0], [3.78, 1.84, 12.15], [4.58, 6.47, 12.23], [1.53, 2.16, 12.23], [-0.73, 2.48, 12.32], [2.32, 6.24, 12.47], [1.72, 8.49, 12.48], [5.25, 4.32, 12.55], [7.82, 0.94, 13.86], [2.2, 3.51, 13.94], [-0.85, 5.11, 13.95], [1.0, 0.86, 14.03], [-1.72, 7.27, 14.1], [4.38, 2.96, 14.1], [0.47, 7.7, 14.18], [5.11, 7.37, 14.26], [5.63, 1.09, 14.27], [1.33, 5.53, 14.34], [5.38, 4.23, 15.65], [1.33, 2.3, 15.73], [8.16, 2.11, 15.74], [2.58, 6.61, 15.88], [4.58, 0.0, 15.97], [-1.53, 4.32, 15.97], [3.53, 2.02, 16.06], [-2.05, 6.52, 16.2], [4.77, 6.33, 16.21], [0.73, 4.4, 16.29], [4.77, 3.1, 17.6], [0.47, 7.54, 17.67], [1.0, 1.26, 17.69], [5.63, 0.93, 17.76], [7.82, 1.36, 17.84], [1.72, 5.67, 17.84], [5.11, 7.77, 17.92], [6.95, 3.52, 17.99], [3.9, 5.12, 18.01], [-1.72, 7.69, 18.08], [0.82, 4.33, 19.41], [4.38, 0.14, 19.48], [3.78, 2.38, 19.48], [6.83, 6.16, 19.66], [1.53, 2.17, 19.65], [4.58, 6.48, 19.68], [2.33, 6.8, 19.81], [8.42, 1.92, 19.99], [-1.34, 4.17, 19.96], [2.19, 0.02, 20.08], [1.7, 5.28, 21.34], [5.26, 7.81, 21.44], [5.21, 0.79, 21.51], [4.03, 5.17, 21.46], [4.41, 2.99, 21.54], [-1.7, 7.25, 21.6], [6.61, 3.38, 21.75], [2.05, 3.08, 21.66], [-0.49, 5.36, 21.81], [7.39, 1.2, 21.84], [-0.79, 8.49, 23.25], [4.38, 6.59, 23.13], [2.03, 6.36, 23.29], [-0.57, 2.15, 23.51], [-1.49, 4.31, 23.55], [4.56, 0.04, 23.64], [6.62, 6.34, 23.6], [4.02, 2.34, 23.63], [1.7, 2.0, 23.48], [6.81, 0.06, 23.79], [5.38, 1.16, 38.29], [0.82, 7.66, 38.29], [1.57, 5.49, 36.96], [3.1, 7.65, 37.02], [0.81, 7.64, 35.57], [5.39, 1.18, 35.57], [3.1, 7.65, 34.16], [1.57, 5.49, 34.14], [5.38, 1.17, 32.75], [0.81, 7.65, 32.75], [1.57, 5.49, 31.32], [3.1, 7.65, 31.32], [0.8, 7.63, 29.99], [5.4, 1.18, 29.98], [3.01, 7.7, 28.48], [1.26, 5.69, 28.23], [5.38, 1.11, 26.7], [0.87, 7.64, 26.51], [1.71, 5.54, 25.18], [3.48, 7.44, 25.74], [5.38, 7.63, 38.29], [3.87, 5.5, 38.29], [4.62, 3.33, 36.96], [6.15, 5.49, 37.02], [3.86, 5.49, 35.57], [5.39, 7.65, 35.57], [6.15, 5.49, 34.16], [4.62, 3.33, 34.14], [5.38, 7.65, 32.75], [3.86, 5.49, 32.75], [4.62, 3.33, 31.32], [6.15, 5.49, 31.32], [3.87, 5.48, 29.88], [5.4, 7.64, 29.87], [6.27, 5.39, 28.41], [4.84, 3.17, 28.28], [5.5, 7.65, 27.23], [3.83, 5.46, 27.26], [4.47, 3.29, 25.4], [5.69, 5.66, 25.53], [2.33, 3.31, 38.29], [0.82, 1.19, 38.29], [-1.48, 7.65, 36.96], [3.1, 1.17, 37.02], [0.81, 1.17, 35.57], [2.34, 3.34, 35.57], [3.1, 1.18, 34.16], [-1.48, 7.65, 34.14], [2.33, 3.33, 32.75], [0.81, 1.17, 32.75], [-1.48, 7.65, 31.32], [3.1, 1.17, 31.32], [0.78, 1.18, 29.89], [2.33, 3.34, 29.91], [3.18, 1.12, 28.54], [-1.19, 7.43, 28.21], [2.34, 3.45, 27.31], [0.75, 1.08, 27.27], [-1.54, 7.57, 25.08], [2.81, 1.29, 25.94], [-0.73, 5.47, 38.29], [6.92, 3.34, 38.29], [7.67, 1.17, 36.96], [0.05, 3.33, 37.02], [6.91, 3.33, 35.57], [-0.71, 5.49, 35.57], [0.05, 3.33, 34.16], [7.67, 1.17, 34.14], [-0.72, 5.49, 32.75], [6.91, 3.33, 32.75], [7.67, 1.17, 31.32], [0.04, 3.33, 31.32], [6.9, 3.32, 29.97], [-0.72, 5.5, 29.99], [-0.08, 3.41, 28.44], [7.49, 1.31, 28.3], [-0.75, 5.47, 26.42], [6.93, 3.33, 26.54], [7.78, 1.17, 25.29], [0.46, 3.18, 25.68]], "relaxed_positions_A": [[1.73, 5.12, 6.55], [5.41, 7.99, 6.52], [5.15, 0.82, 6.51], [3.92, 5.13, 6.59], [4.37, 2.92, 6.75], [-1.75, 7.25, 6.77], [6.48, 3.27, 6.9], [2.04, 3.06, 6.84], [-0.43, 5.51, 6.71], [7.3, 1.18, 6.93], [-0.76, 8.54, 8.14], [4.39, 6.59, 8.13], [2.03, 6.39, 8.26], [-0.49, 2.27, 8.42], [-1.5, 4.28, 8.39], [1.5, 8.61, 8.45], [6.59, 6.32, 8.54], [4.01, 2.17, 8.78], [1.68, 2.01, 8.74], [6.78, 0.09, 8.79], [-1.33, 7.39, 10.15], [6.59, 3.24, 10.2], [4.06, 5.6, 10.18], [-0.47, 5.25, 10.28], [1.72, 5.67, 10.38], [7.81, 1.36, 10.36], [2.05, 3.47, 10.45], [0.83, 7.83, 10.52], [0.85, 0.79, 10.54], [4.39, 3.39, 10.6], [3.9, 8.62, 11.91], [7.43, 4.45, 11.99], [-2.32, 6.71, 12.0], [3.78, 1.84, 12.15], [4.58, 6.47, 12.23], [1.53, 2.16, 12.23], [-0.73, 2.48, 12.32], [2.32, 6.24, 12.47], [1.72, 8.49, 12.48], [5.25, 4.32, 12.55], [7.82, 0.94, 13.86], [2.2, 3.51, 13.94], [-0.85, 5.11, 13.95], [1.0, 0.86, 14.03], [-1.72, 7.27, 14.1], [4.38, 2.96, 14.1], [0.47, 7.7, 14.18], [5.11, 7.37, 14.26], [5.63, 1.09, 14.27], [1.33, 5.53, 14.34], [5.38, 4.23, 15.65], [1.33, 2.3, 15.73], [8.16, 2.11, 15.74], [2.58, 6.61, 15.88], [4.58, 0.0, 15.97], [-1.53, 4.32, 15.97], [3.53, 2.02, 16.06], [-2.05, 6.52, 16.2], [4.77, 6.33, 16.21], [0.73, 4.4, 16.29], [4.77, 3.1, 17.6], [0.47, 7.54, 17.67], [1.0, 1.26, 17.69], [5.63, 0.93, 17.76], [7.82, 1.36, 17.84], [1.72, 5.67, 17.84], [5.11, 7.77, 17.92], [6.95, 3.52, 17.99], [3.9, 5.12, 18.01], [-1.72, 7.69, 18.08], [0.84, 4.32, 19.39], [4.37, 0.14, 19.49], [3.78, 2.38, 19.46], [6.84, 6.15, 19.62], [1.53, 2.17, 19.67], [4.58, 6.48, 19.69], [2.32, 6.8, 19.8], [8.42, 1.92, 19.95], [-1.33, 4.17, 19.97], [2.19, 0.01, 20.05], [1.71, 5.28, 21.35], [5.27, 7.81, 21.42], [5.19, 0.79, 21.48], [4.03, 5.18, 21.45], [4.41, 2.99, 21.54], [-1.7, 7.24, 21.59], [6.61, 3.38, 21.71], [2.06, 3.08, 21.66], [-0.48, 5.36, 21.77], [7.38, 1.19, 21.81], [-0.79, 8.5, 23.22], [4.4, 6.61, 23.15], [2.04, 6.38, 23.29], [-0.58, 2.13, 23.44], [-1.49, 4.3, 23.53], [4.56, 0.05, 23.64], [6.64, 6.33, 23.53], [4.02, 2.34, 23.6], [1.7, 2.0, 23.5], [6.8, 0.07, 23.72], [5.38, 1.14, 38.25], [0.82, 7.64, 38.25], [1.58, 5.47, 36.92], [3.1, 7.63, 36.98], [0.81, 7.63, 35.52], [5.4, 1.16, 35.53], [3.1, 7.63, 34.12], [1.58, 5.47, 34.1], [5.39, 1.16, 32.71], [0.81, 7.63, 32.71], [1.58, 5.47, 31.28], [3.1, 7.63, 31.28], [0.81, 7.61, 29.95], [5.41, 1.16, 29.93], [3.03, 7.68, 28.46], [1.31, 5.65, 28.22], [5.38, 1.1, 26.71], [0.84, 7.64, 26.52], [1.7, 5.56, 25.19], [3.48, 7.44, 25.71], [5.38, 7.61, 38.25], [3.88, 5.48, 38.25], [4.63, 3.32, 36.92], [6.16, 5.47, 36.98], [3.87, 5.47, 35.52], [5.4, 7.64, 35.53], [6.16, 5.47, 34.12], [4.63, 3.32, 34.1], [5.39, 7.63, 32.71], [3.87, 5.47, 32.71], [4.63, 3.32, 31.28], [6.15, 5.47, 31.28], [3.88, 5.47, 29.86], [5.42, 7.61, 29.83], [6.28, 5.36, 28.36], [4.8, 3.19, 28.28], [5.5, 7.63, 27.2], [3.83, 5.44, 27.23], [4.5, 3.24, 25.39], [5.68, 5.65, 25.48], [2.33, 3.3, 38.25], [0.82, 1.17, 38.25], [-1.47, 7.63, 36.92], [3.1, 1.16, 36.98], [0.81, 1.15, 35.52], [2.35, 3.32, 35.53], [3.1, 1.16, 34.12], [-1.47, 7.63, 34.1], [2.34, 3.32, 32.71], [0.81, 1.16, 32.71], [-1.47, 7.63, 31.28], [3.1, 1.16, 31.28], [0.79, 1.17, 29.85], [2.33, 3.34, 29.86], [3.17, 1.11, 28.53], [-1.22, 7.44, 28.21], [2.34, 3.44, 27.23], [0.73, 1.08, 27.21], [-1.53, 7.53, 25.06], [2.82, 1.27, 25.93], [-0.72, 5.46, 38.25], [6.93, 3.33, 38.25], [7.68, 1.16, 36.92], [0.05, 3.32, 36.98], [6.92, 3.31, 35.52], [-0.71, 5.48, 35.53], [0.05, 3.32, 34.12], [7.68, 1.16, 34.1], [-0.71, 5.47, 32.71], [6.92, 3.32, 32.71], [7.68, 1.16, 31.28], [0.05, 3.32, 31.28], [6.91, 3.3, 29.93], [-0.72, 5.48, 29.95], [-0.07, 3.4, 28.42], [7.52, 1.29, 28.27], [-0.74, 5.47, 26.41], [6.93, 3.31, 26.5], [7.75, 1.17, 25.24], [0.42, 3.18, 25.65]], "largest_force_eV_per_A": 0.007}, "run_times": ["structure search with the learned potential PET-MAD and D3 (180 atoms): 377 s on 16 vCPUs (AMD EPYC).", "r²SCAN+rVV10 potentials and edges of a bulk crystal in our DFT code (40 atoms): 9 s on 16 vCPUs (AMD EPYC).", "HSE06 band edges of a bulk crystal in our DFT code (40 atoms): 116 s on 60 vCPUs (AMD EPYC).", "r²SCAN+rVV10 relaxation of a slab in our DFT code, 7 runs (80 to 180 atoms): 55 to 2,011 s each on 16 vCPUs (AMD EPYC, Intel Xeon).", "r²SCAN+rVV10 single point of a slab in our DFT code, 3 runs (180 atoms): 424 to 496 s each on 60 vCPUs (AMD EPYC, Intel Xeon).", "r²SCAN+rVV10 single point of a slab in our DFT code, 4 runs (80 to 100 atoms): 78 to 120 s each on 16 vCPUs (AMD EPYC, Intel Xeon)."]}